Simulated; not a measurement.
{"title": "Sc dissolved in tetragonal W₂N", "series": ["Guests in tetragonal W₂N, on the W site", "Sc in conducting nitrides, on a metal's site"], "method": "Plane-wave PAW DFT in our DFT code, in a neutral periodic cell of the ideal crystal, of fixed size, at 0 K, with no zero-point energy or spin–orbit coupling. The learned potential PET-MAD-S 1.6 proposed starting structures, and gives none of the values. r²SCAN relaxed them with quicker settings: a 2×2×2 k-mesh, a smearing of 0.2 eV, coarser grids, larger cores for a host's late metals, and plane waves that fade out around 390 eV. r²SCAN's energies are single points at those structures, on a 6×6×6 mesh (interpolated from a coarser one) with that cutoff at 510 eV and a search for lower electronic and magnetic states, and are extrapolated from a smearing of 0.1 eV to none. PBEsol, RPBE and optB86b-vdW gave single points on the coarse mesh, with spin only where r²SCAN has moments and with those structures stretched to each one's own lattice, and take r²SCAN's correction for the mesh.", "definitions": "A solution energy is that of putting one guest atom in the crystal, and is positive where that costs energy. The guest comes from hexagonal close-packed Sc. A removed host atom joins its own pure element (body-centred cubic W; N₂ gas), so energies for different sites aren't for one equilibrium. A relaxation volume is by how much the defect would swell the crystal at a fixed shape (which the bulk modulus also assumes), from the cell's pressure. The strain energy is roughly what that swelling would take off the solution energy, and hasn't been taken off.", "known_errors": "These solution energies haven't been checked against measurements. In tests, a final mesh 1.6 times as dense moved 9 solution energies by 0.03 eV on average (0.9% of their size, and 0.06 eV at most). Cells of twice the size moved 15 solution energies by 0.05 eV on average (1.4% of their size, and 0.19 eV at most). VASP in our DFT code's place moved 9 solution energies by 0.01 eV on average (0.3% of their size, and 0.03 eV at most).", "host": {"name": "tetragonal W₂N", "structure": "β-Mo₂N type, which is rock salt with ordered vacancies on half the nitrogen sites", "space_group": "I4_1/amd (141)", "r²SCAN lattice constants, Å": [4.288, 4.288, 7.86], "r²SCAN bulk modulus, GPa": 364, "supercell": "96 sites, at least 11.63 Å from their images", "formation energy, eV per atom": {"r²SCAN": -0.11, "PBEsol": -0.22, "RPBE": 0.06, "optB86b-vdW": -0.2}, "r²SCAN mean Bader charges, e": {"W": 0.84, "N": -1.68}}, "sites": {"on the W site": {"solution energy, eV": {"against pure W": {"r²SCAN": -2.74, "PBEsol": -2.64, "RPBE": -2.56, "optB86b-vdW": -2.68}}, "agreement": "r²SCAN, PBEsol, RPBE and optB86b-vdW put it from -2.74 to -2.56 eV, a spread of 7% of r²SCAN's value.", "in r²SCAN": {"guest's nearest atoms' distances, Å": {"N": [2.16, 2.17, 2.17]}, "guest's Bader charge, e": 1.53, "guest's Bader volume, Å³": 9.1, "guest's moment, μB": 0.0, "relaxation volume, Å³": 3.1, "those distances in the perfect crystal, Å": {"N": [2.11, 2.15, 2.15], "W": [2.72, 2.72]}, "guest's distance from the site, Å": 0.02, "largest move of a host atom, Å": 0.16, "strain energy of the fixed cell, eV": 0.01, "atoms around the guest (x y z from it, Å)": "N 0.00 0.00 -2.16; N 0.00 2.17 -0.07; N 0.00 -2.17 -0.07; W -2.29 0.00 1.76; W 2.29 0.00 1.76; W -2.16 0.00 -1.96; W 2.16 0.00 -1.96; W 0.00 -2.20 2.05; W 0.00 2.20 2.05; W 0.00 -2.13 -2.19; W 0.00 2.13 -2.19; W -2.15 2.17 -0.27; W 2.15 2.17 -0.27; W -2.15 -2.18 -0.27; W 2.15 -2.17 -0.27"}}}, "notes_on_the_results": {"doubts": ["In r²SCAN this ideal crystal would gain by forming vacancies at any chemical potentials, so a real one probably differs from it, and nothing is given for an equilibrium."]}, "run_times": ["r²SCAN relaxation of the perfect supercell, in our DFT code (96 atoms): 58 s on 16 vCPUs (AMD EPYC).", "r²SCAN single points at the full cutoff, on the fine mesh with a search for lower electronic states, and on the coarse mesh, in our DFT code (96 atoms): 834 s on 16 vCPUs (AMD EPYC).", "single points in PBEsol, RPBE, optB86b-vdW, in our DFT code (96 atoms): 110 s on 8 vCPUs (AMD EPYC).", "relaxations of a reference crystal or molecule in each functional, in our DFT code, 8 runs (1 to 6 atoms): 7 to 37 s each on 8 vCPUs (AMD EPYC).", "a search for single sites' forms with the learned potential PET-MAD-S 1.6, which only proposes structures (96 atoms): 58 s on 4 vCPUs (AMD EPYC).", "r²SCAN relaxations of one site, in our DFT code (96 atoms): 88 s on 8 vCPUs (AMD EPYC 9755).", "r²SCAN single points at the full cutoff, on the fine mesh with a search for lower electronic states, and on the coarse mesh, in our DFT code (96 atoms): 46 s on one H100.", "single points in PBEsol, RPBE, optB86b-vdW, in our DFT code (96 atoms): 12 s on one H100."]}